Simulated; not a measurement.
{"formula": "Ag2As2O7", "space_group": "C2/c", "property": "band gap", "method": {"name": "HSE06, without phonons or spin–orbit coupling", "program": "dft", "known_error": "We have no test on such magnets, and in our tests on 44 magnetic insulators of 3d metals HSE06 missed the measured gap by 0.7 eV on average."}, "notes": ["Whether the gap is direct is judged in the zone of the magnetic cell, which is twice as large as the crystal's primitive cell and folds its bands.", "The remaining notes are on the crystal's structure and ground state.", "r²SCAN can choose the wrong magnetic order, or give one to a crystal that really has none."], "structure": {"cell": {"a": 7.799, "b": 8.917, "c": 10.066, "beta": 114.62}, "sites": [["Ag", "8f", 0.2151, 0.057, 0.4909], ["As", "8f", 0.2228, 0.2553, 0.7886], ["O", "4e", 0, 0.666, 0.25], ["O", "8f", 0.1315, 0.1336, 0.0792], ["O", "8f", 0.2374, 0.0731, 0.8269], ["O", "8f", 0.2478, 0.2446, 0.3702]], "relaxed_in": "r²SCAN", "starting_structure": "a guess, made by putting other elements into another crystal's structure, and relaxing or resizing it with learned potentials"}, "values": {"band_gap_eV": 2.17, "gap_type": "indirect", "least_direct_gap_eV": 2.21, "sizes_of_the_largest_moments_within_atomic_spheres_μB": {"Ag": 0.51}}, "ground_state": {"method": "r²SCAN", "program": "dft", "energy_above_hull_meV_per_atom": 48, "band_gap_eV": 0.71, "magnetic_order": "antiferromagnetic"}, "run_times": {"this_property": ["HSE06 single point with band energies (44 atoms, 12 k-points, bands at 8 k-points, spin-polarised): 88 s on 32 vCPUs (AMD EPYC)."]}}